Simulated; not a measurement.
{"material": "A monolayer of NbOClBr (Cl and Br on alternate bridges, with the metals paired across Cl), of NbOI₂'s type, with 180° walls", "series": ["180° walls in monolayers of NbOI₂'s type, with Nb, Cl and X (Cl and X on alternate bridges, with the metals paired across Cl): the element X changes"], "method": "Plane-wave PAW DFT in VASP, with static nuclei and no spin or spin–orbit coupling, for a free-standing layer. The layer's type of structure is assumed, and it may never have been made in that form. Stripes of the two polarities, with two uncharged walls along the first lattice vector, are relaxed in r²SCAN+rVV10, PBEsol and LDA, each on its own uniform layer's lattice, at 500 eV and 7×2 k-points in the wider cell. The starts aren't shaken, so a wall may be at a minimum or at the top of its barrier to motion, and no reconstruction was searched for. The FFT grids are set by hand, so that compared runs share them, and VASP warns wherever one is under its accurate size.", "definitions": "The layer has metal–oxygen chains along x, which halogens bridge along y, in a rectangular cell of 8 atoms. Its polar shift is the metals' along x, from midway between their oxygens. The pairing is the difference between the long and short metal–metal distances along y. A wall's energy is half the stripes' over the uniform layer's in the same cell, per length, and is negative if stripes are preferred. It's a lone wall's only where the stripes reach nearly the whole uniform shift. Its width is twice the uniform shift over the steepest gradient between rows, and so can't be much under their spacing.", "known_errors": ["These walls weren't checked against measurements. Their energy follows the depth of the polar well, which differs widely between the methods."], "walls that start within a pair of chains, in a period of 2 cells": {"energy_of_a_wall_meV_per_A": {"r²SCAN+rVV10": 1.18, "PBEsol": 1.01, "LDA": 0.08}, "share_of_the_uniform_shift_that_the_stripes_reach": {"r²SCAN+rVV10": 0.95, "PBEsol": 0.95, "LDA": 0.34}, "r²SCAN+rVV10": {"distance_between_walls_A": 6.9, "polar_shift_of_each_row_A": [-0.108, 0.108, 0.108, -0.108], "polar_shift_with_no_walls_A": 0.114}}, "walls that start within a pair of chains, in a period of 4 cells": {"energy_of_a_wall_meV_per_A": {"r²SCAN+rVV10": 1.2, "PBEsol": 1.0, "LDA": 0.08}, "width_A": {"r²SCAN+rVV10": 3.1, "PBEsol": 3.1}, "share_of_the_uniform_shift_that_the_stripes_reach": {"r²SCAN+rVV10": 0.99, "PBEsol": 1.0, "LDA": 0.86}, "r²SCAN+rVV10": {"distance_between_walls_A": 13.7, "polar_shift_of_each_row_A": [-0.108, 0.108, 0.113, 0.113, 0.108, -0.108, -0.113, -0.113], "polar_shift_with_no_walls_A": 0.114}}, "walls that start between two pairs of chains, in a period of 2 cells": {"energy_of_a_wall_meV_per_A": {"r²SCAN+rVV10": 0.16, "PBEsol": 0.26, "LDA": 0.02}, "share_of_the_uniform_shift_that_the_stripes_reach": {"r²SCAN+rVV10": 0.99, "PBEsol": 0.99, "LDA": 0.92}, "r²SCAN+rVV10": {"distance_between_walls_A": 6.9, "polar_shift_of_each_row_A": [-0.112, -0.112, 0.112, 0.112], "polar_shift_with_no_walls_A": 0.114}}, "walls that start between two pairs of chains, in a period of 4 cells": {"energy_of_a_wall_meV_per_A": {"r²SCAN+rVV10": 0.18, "PBEsol": 0.26, "LDA": 0.02}, "width_A": {"r²SCAN+rVV10": 4.0, "PBEsol": 4.0, "LDA": 4.1}, "share_of_the_uniform_shift_that_the_stripes_reach": {"r²SCAN+rVV10": 1.0, "PBEsol": 1.0, "LDA": 0.99}, "r²SCAN+rVV10": {"distance_between_walls_A": 13.7, "polar_shift_of_each_row_A": [-0.113, -0.112, 0.112, 0.113, 0.113, 0.112, -0.112, -0.113], "polar_shift_with_no_walls_A": 0.114}}, "lower_wall_in_the_wider_stripes": {"r²SCAN+rVV10": "between two pairs of chains", "PBEsol": "between two pairs of chains", "LDA": "between two pairs of chains"}, "methods_agree_on_its_energy's_sign": "too small to tell in some", "r²SCAN+rVV10_structure_of_the_wider_stripes_with_walls_between_two_pairs_of_chains": {"cell_A": [[3.8672, 0.0, 0.0], [0.0, 27.4905, 0.0], [0.0, 0.0, 18.0]], "fractional_positions": {"Nb": "0.9727 0.9467 0.5000; 0.9736 0.0533 0.5000; 0.0519 0.1967 0.5000; 0.0528 0.3033 0.5000; 0.0528 0.4467 0.5000; 0.0519 0.5533 0.5000; 0.9736 0.6967 0.5000; 0.9727 0.8033 0.5000", "O": "0.5019 0.9447 0.5000; 0.5026 0.0553 0.5000; 0.5229 0.1947 0.5000; 0.5235 0.3053 0.5000; 0.5235 0.4447 0.5000; 0.5229 0.5553 0.5000; 0.5026 0.6947 0.5000; 0.5019 0.8053 0.5000", "Cl": "0.0067 0.0000 0.6085; 0.0067 0.0000 0.3915; 0.0187 0.2500 0.6085; 0.0187 0.2500 0.3915; 0.0187 0.5000 0.6085; 0.0187 0.5000 0.3915; 0.0067 0.7500 0.6085; 0.0067 0.7500 0.3915", "Br": "0.0127 0.1250 0.6001; 0.0127 0.1250 0.3999; 0.0127 0.3750 0.6001; 0.0127 0.3750 0.3999; 0.0127 0.6250 0.6001; 0.0127 0.6250 0.3999; 0.0127 0.8750 0.6001; 0.0127 0.8750 0.3999"}}, "run_times": ["r²SCAN+rVV10 relaxation in VASP, 6 runs (8 to 16 atoms): 563 to 4,431 s each on 16 vCPUs (AMD EPYC).", "r²SCAN+rVV10 relaxation in VASP, 4 runs (8 to 32 atoms): 1,485 to 14,050 s each on 32 vCPUs (AMD EPYC).", "PBEsol relaxation in VASP, 6 runs (8 to 16 atoms): 207 to 1,027 s each on 16 vCPUs (AMD EPYC, Intel Xeon).", "PBEsol relaxation in VASP, 3 runs (32 atoms): 695 to 2,191 s each on 32 vCPUs (AMD EPYC).", "LDA relaxation in VASP, 7 runs (8 to 16 atoms): 188 to 1,805 s each on 16 vCPUs (AMD EPYC, Intel Xeon).", "LDA relaxation in VASP, 3 runs (32 atoms): 675 to 1,792 s each on 32 vCPUs (AMD EPYC)."]}